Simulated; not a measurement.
{"formula": "RbCa2IO6", "space_group": "Pnnm", "property": "band gap", "method": {"name": "HSE06, without phonons or spin–orbit coupling, but for the values that name the coupling", "program": "dft", "known_error": "In our tests on crystals other than halides to which it gave 4 to 6 eV, HSE06 missed 14 measured band gaps by 0.4 eV on average, nearly always too narrow, and 28 edges of absorption by as much, either way."}, "notes": ["The change that spin–orbit coupling makes to the gap is from HSE06 made self-consistent with it."], "values": {"band_gap_eV": 4.69, "gap_type": "direct", "valence_top_at": "Γ", "conduction_bottom_at": "Γ", "least_direct_gap_eV": 4.69, "band_gap_with_spin_orbit_eV": 4.7, "least_direct_gap_with_spin_orbit_eV": 4.7}, "structure": {"cell": {"a": 5.677, "b": 6.231, "c": 8.474}, "sites": [["Rb", "2a", 0, 0, 0], ["Ca", "4f", 0, 0.5, 0.2167], ["I", "2b", 0, 0, 0.5], ["O", "4g", 0.212, 0.3581, 0], ["O", "8h", 0.1254, 0.1836, 0.3417]], "relaxed_in": "r²SCAN", "starting_structure": "a guess, made by putting other elements into another crystal's structure, and relaxing or resizing it with learned potentials"}, "ground_state": {"method": "r²SCAN", "program": "dft", "energy_above_hull_meV_per_atom": 0, "band_gap_eV": 3.54, "band_gap_with_spin_orbit_eV": 3.54, "magnetic_order": "none"}, "run_times": {"this_property": ["HSE06 single point with band energies (20 atoms, 24 k-points, bands at 5 k-points): 15 s on 16 vCPUs (AMD EPYC).", "HSE06 single point (20 atoms, 18 k-points): 11 s on 16 vCPUs (Intel Xeon).", "HSE06+SOC single point (20 atoms, 18 k-points): 57 s on 16 vCPUs (AMD EPYC).", "Together these used 22 vCPU-minutes."]}}